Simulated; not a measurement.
{"material": "I4/mcm W₅Si₃(100) on Pmc2₁ AlGaN₂(010) [wurtzite (10-10)]", "family": "metals on semiconductors and insulators", "design": {"substrate": "AlGaN2", "film": "W5Si3", "fit": 1}, "method": "One abrupt interface between two stoichiometric slabs in vacuum, at 0 K, with the film strained to the substrate. Indices are on the axes of each space group's standard setting. Each crystal was relaxed beforehand in r²SCAN+rVV10 in VASP. The learned potential PET-MAD ranked its faces and endings, and with D3 chose the arrangement, and but for magnetic metals and some other magnets set the film's thinning and inner displacements and each slab's far face, which DFT holds as they are. r²SCAN+rVV10 in our DFT code (PAW, 480 eV, dipole correction) relaxed up to 6 Å on each side of the interface, and the same atoms of each slab alone, for up to three pairs of endings. The values are those of the pair with the highest work of separation less the cost of its two cuts, which is the potential's less what the bare slabs gain in DFT. Band edges are those of the unstrained bulk crystals in HSE06, plus any spin–orbit shift from r²SCAN in VASP, lined up by the atoms' potentials in each slab's middle, and followed to the interface along any field there.", "check_against_measurements": {"summary": "The barriers were compared with published measurements on 249 pairs, whatever face was measured and with a pair's two barriers related by its measured gap, and were 0.45 eV off for electrons and 0.53 for holes (root mean square), with the largest misses on wide gaps. Their differences between two substrates under one metal beat predicting none, though for electrons only narrowly without the gaps of over 5 eV, but those between two metals on one substrate didn't: they were 0.44 eV off against 0.38, though 70% of those measured at 0.2 eV or more had the right sign. The works were compared with those of 62 pairs, mostly from liquid drops on ceramics or glass and then raised by 28% (the median by which the solid metals' calculated surface energies exceed their liquids' measured surface tensions), and were 0.76 J/m² too high on average, most of all on nitrides, SiC and diamond, and their differences were worse than predicting none (1.04 against 0.54 J/m²). The dipole is unchecked. Where two metals' barriers were calculated to differ by 0.65 eV or more, the measured difference was typically a third of that, so a ranking of metals is the calculation's, and may not hold in real contacts. The 25 electron barriers that were calculated at 0.6 eV or less, with 1.5 eV or more for holes, were 0.5 eV too low on average. About a fifth of the library was added after this comparison: most of its magnets, ordered alloys and semimetals, every crystal of over 24 atoms, and those with Pr, Nd or a noble gas. Eleven electron barriers with those metals, seven of them Cr's, were then 0.77 eV off, or 0.43 without Cr on BN, which was 2.2 eV too low. Three more were stopped unfinished.", "properties": {"electron barrier": {"bar": "missed, with an error in a change of substrate of 0.63 eV, against a bar of 0.40 and 1.31 for predicting no change", "least_change_taken_as_resolved": "0.65 eV"}, "hole barrier": {"bar": "missed, with an error in a change of substrate of 0.80 eV, against a bar of 0.40 and 1.71 for predicting no change", "least_change_taken_as_resolved": "0.8 eV"}}, "failed": {"a barrier's change between two metals on one substrate": "an error of 0.44 eV, against a bar of 0.40 and 0.38 for predicting no change", "work of separation": "an error in a change of 1.04 J/m², against a bar of 0.45 and 0.54 for predicting no change"}}, "known_limit": "Against measurements of liquid metals on crystals with a gap, this method's works of separation did worse than predicting no change. They are those of ideal, clean faces, and can be many times the measured ones, above all on diamond, SiC and nitrides.", "warnings": ["Under this face, AlGaN₂'s ordered cell has planes with unlike shares of Ga and Al, where a random alloy's are alike. So its bare levels and the values belong to this ordering and ending, and needn't be the alloy's.", "AlGaN₂ is a small ordered cell, which stands for a crystal whose mixed atoms are usually disordered. Its gap and band edges may differ from a random one's by a few tenths of an eV.", "Nothing tests how far the two crystals would react in time, or whether this interface could be grown. Other faces, endings or oxygen contents can give very different values."], "substrate": {"formula": "AlGaN2", "space_group": "Pmc2_1", "lattice_lengths_A": [3.141, 5.435, 5.088], "face": "(010)", "cells_in_the_ending": 1, "outer_planes_before_relaxing": "GaN, AlN at 0.9 Å, AlN at 2.7 Å", "on_the_relaxed_bare_face": "each element's outermost atom lies at a depth of 0.0 Å for N, 0.2 Å for Ga and 0.8 Å for Al", "hse06_gap_eV": 4.39, "r2scan_rvv10_gap_without_spin_orbit_coupling_eV": 3.55, "spin_orbit_coupling_included": true, "bare_ionisation_energy_eV": 6.84, "bare_electron_affinity_eV": 2.45}, "film": {"formula": "W5Si3", "space_group": "I4/mcm", "lattice_lengths_A": [9.595, 9.595, 4.925], "face": "(100)", "cells_in_the_ending": 1, "outer_planes_before_relaxing": "W₂, Si₂ at 1.0 Å, W₂ at 1.9 Å, W₂Si₂ at 2.7 Å", "on_the_relaxed_bare_face": "each element's outermost atom lies at a depth of 0.0 Å for W and 0.5 Å for Si", "note": "The lattice lengths are the unstrained crystal's, and the bare levels the strained film's.", "bare_work_function_eV": 4.25}, "fit": "1 cell of W₅Si₃(100) on 3 of AlGaN₂(010), with [001] along [001], in 47.9 Å² and 144 atoms; the film is strained by +3.3% and −1.8% in the plane and −0.4% along its normal", "values": {"electron_barrier_eV": 1.69, "hole_barrier_eV": 2.7, "work_of_separation_J_per_m2": 1.92, "shortest_distance_across_A": 1.91, "interface_dipole_eV": 0.11}, "standard_errors": {}, "definitions": {"electron_barrier_eV": "The substrate's conduction edge less the Fermi level.", "hole_barrier_eV": "The Fermi level less the substrate's valence edge.", "work_of_separation_J_per_m2": "The energy to part the interface into two relaxed slabs, with the film still strained.", "shortest_distance_across_A": "The shortest distance between an atom of the substrate and one of the film.", "interface_dipole_eV": "How far joining raises the film's levels against the substrate's, from where a common vacuum level puts them."}, "search": ["the learned potential PET-MAD, with D3's dispersion, relaxed 32 placings, and has a work of separation of 1.88 J/m² for this one", "AlGaN₂ ends, before relaxing and in one cell of its face, in GaN, AlN at 0.9 Å, AlN at 2.7 Å", "W₅Si₃ ends, before relaxing and in one cell of its face, in W₂, Si₂ at 1.0 Å, W₂ at 1.9 Å, W₂Si₂ at 2.7 Å", "AlGaN₂'s indices are on its ordered cell's axes, and its (010) is the (10-10) face of its parent wurtzite"], "other_endings": [], "bonding": "shortest distance across 1.91 Å (Si–N, the film's atom first); contacts within 1.17 times their covalent radii and 0.7 Å of both atoms' shortest: Si–N 2.1 per nm² at 1.91 Å, W–N 4.2 per nm² at 2.00–2.63 Å, W–Ga 6.3 per nm² at 2.56–3.19 Å, W–Al 2.1 per nm² at 3.24 Å", "structure": {"cell_A": [[0.0, 5.088, 0.0], [-9.424, 0.0, 0.0], [0.0, 0.0, 50.4]], "symbols": "Ga N Al N N Al N Ga Ga N Al N N Al N Ga Ga N Al N N Al N Ga Ga N Al N N Al N Ga Ga N Al N N Al N Ga Ga N Al N N Al N Ga Ga N Al N N Al N Ga Ga N Al N N Al N Ga Ga N Al N N Al N Ga Ga N Al N N Al N Ga Ga N Al N N Al N Ga Ga N Al N N Al N Ga W W Si Si W W W W Si Si W W Si Si W W W W Si Si W W W W Si Si W W Si Si W W W W Si Si W W W W Si Si W W Si Si W W", "substrate_atoms": 96, "positions_from_the_learned_potential_A": [[-6.28, 0.17, 7.58], [-6.28, 1.96, 7.37], [-4.71, 2.53, 8.13], [-4.71, 4.42, 8.24], [-4.71, 1.89, 9.97], [-4.71, 0.01, 10.06], [-6.28, 4.5, 10.88], [-6.28, 2.53, 10.9], [-6.28, 0.0, 12.74], [-6.28, 1.96, 12.77], [-4.71, 2.54, 13.64], [-4.71, 4.43, 13.68], [-4.71, 1.89, 15.4], [-4.71, 0.0, 15.44], [-6.28, 4.51, 16.31], [-6.28, 2.55, 16.34], [-6.28, 0.0, 18.17], [-6.28, 1.96, 18.2], [-4.71, 2.54, 19.07], [-4.71, 4.43, 19.11], [-4.71, 1.89, 20.84], [-4.71, 0.0, 20.88], [-6.28, 4.51, 21.75], [-6.28, 2.55, 21.78], [-6.26, 5.08, 23.6], [-6.25, 1.96, 23.66], [-4.68, 2.55, 24.54], [-4.67, 4.44, 24.56], [-4.65, 1.88, 26.4], [-4.64, 5.07, 26.32], [-6.34, 4.5, 26.9], [-6.38, 2.56, 26.99], [-3.14, 0.17, 7.58], [-3.14, 1.96, 7.37], [-1.57, 2.53, 8.13], [-1.57, 4.42, 8.24], [-1.57, 1.89, 9.97], [-1.57, 0.01, 10.06], [-3.14, 4.5, 10.88], [-3.14, 2.53, 10.9], [-3.14, 0.0, 12.74], [-3.14, 1.96, 12.77], [-1.57, 2.54, 13.64], [-1.57, 4.43, 13.68], [-1.57, 1.89, 15.4], [-1.57, 0.0, 15.44], [-3.14, 4.51, 16.31], [-3.14, 2.55, 16.34], [-3.14, 0.0, 18.17], [-3.14, 1.96, 18.2], [-1.57, 2.54, 19.07], [-1.57, 4.43, 19.11], [-1.57, 1.89, 20.84], [-1.57, 0.0, 20.88], [-3.14, 4.51, 21.75], [-3.14, 2.55, 21.78], [-3.13, 5.09, 23.6], [-3.14, 1.96, 23.66], [-1.59, 2.56, 24.5], [-1.59, 4.45, 24.59], [-1.53, 1.89, 26.29], [-1.54, 0.0, 26.4], [-3.09, 4.51, 27.34], [-2.92, 2.56, 27.39], [-0.0, 0.17, 7.58], [-9.42, 1.96, 7.37], [-7.85, 2.53, 8.13], [-7.85, 4.42, 8.24], [-7.85, 1.89, 9.97], [-7.85, 0.01, 10.06], [-0.0, 4.5, 10.88], [-0.0, 2.53, 10.9], [0.0, 0.0, 12.74], [0.0, 1.96, 12.77], [-7.85, 2.54, 13.64], [-7.85, 4.43, 13.68], [-7.85, 1.89, 15.4], [-7.85, 0.0, 15.44], [0.0, 4.51, 16.31], [0.0, 2.55, 16.34], [0.0, 0.0, 18.17], [0.0, 1.96, 18.2], [-7.85, 2.54, 19.07], [-7.85, 4.43, 19.11], [-7.85, 1.89, 20.84], [-7.85, 0.0, 20.88], [0.0, 4.51, 21.75], [0.0, 2.55, 21.78], [-0.04, 0.0, 23.58], [-0.03, 1.96, 23.63], [-7.86, 2.56, 24.4], [-7.87, 4.44, 24.47], [-7.91, 1.88, 26.17], [-7.95, 0.01, 26.21], [-9.4, 4.51, 27.16], [-9.39, 2.7, 26.97], [-6.05, 1.95, 43.03], [-4.83, 4.49, 43.03], [-7.23, 4.47, 42.38], [-3.65, 1.93, 42.38], [-2.9, 4.48, 41.36], [-7.98, 1.93, 41.37], [-5.44, 3.21, 40.66], [-5.44, 0.67, 40.66], [-0.73, 3.21, 41.03], [-0.73, 0.66, 41.02], [-8.08, 4.48, 39.99], [-2.81, 1.94, 39.99], [-3.84, 4.48, 39.07], [-7.05, 1.93, 39.08], [-1.37, 4.48, 38.67], [-0.09, 1.94, 38.67], [-4.73, 1.94, 38.06], [-6.16, 4.48, 38.06], [-2.31, 1.95, 37.54], [-8.58, 4.48, 37.54], [-7.55, 1.94, 36.68], [-3.34, 4.49, 36.67], [-0.73, 0.67, 35.95], [-0.73, 3.21, 35.95], [-5.45, 0.67, 35.95], [-5.45, 3.21, 35.95], [-3.34, 1.94, 35.22], [-7.55, 4.48, 35.22], [-8.58, 1.92, 34.37], [-2.31, 4.48, 34.32], [-6.16, 1.94, 33.84], [-4.72, 4.48, 33.85], [-0.08, 4.48, 33.24], [-1.36, 1.94, 33.23], [-7.04, 4.45, 32.83], [-3.81, 1.96, 32.83], [-2.82, 4.5, 31.8], [-8.09, 1.94, 31.94], [-5.39, 3.22, 31.26], [-5.41, 0.66, 31.32], [-0.73, 3.21, 30.9], [-0.73, 0.66, 30.9], [-8.0, 4.48, 30.59], [-2.89, 1.93, 30.5], [-3.61, 4.57, 29.22], [-7.22, 1.92, 29.62], [-4.84, 1.89, 28.91], [-6.09, 4.52, 28.86]], "relaxed_positions_A": [[-6.28, 0.17, 7.58], [-6.28, 1.96, 7.37], [-4.71, 2.53, 8.13], [-4.71, 4.42, 8.24], [-4.71, 1.89, 9.97], [-4.71, 0.01, 10.06], [-6.28, 4.5, 10.88], [-6.28, 2.53, 10.9], [-6.28, 0.0, 12.74], [-6.28, 1.96, 12.77], [-4.71, 2.54, 13.64], [-4.71, 4.43, 13.68], [-4.71, 1.89, 15.4], [-4.71, 0.0, 15.44], [-6.28, 4.51, 16.31], [-6.28, 2.55, 16.34], [-6.28, 0.0, 18.17], [-6.28, 1.96, 18.2], [-4.71, 2.54, 19.07], [-4.71, 4.43, 19.11], [-4.71, 1.89, 20.84], [-4.71, 0.0, 20.88], [-6.28, 4.51, 21.75], [-6.28, 2.55, 21.78], [-6.26, 5.09, 23.61], [-6.25, 1.96, 23.64], [-4.68, 2.54, 24.53], [-4.67, 4.43, 24.54], [-4.64, 1.85, 26.35], [-4.64, 5.05, 26.31], [-6.33, 4.49, 26.86], [-6.35, 2.55, 26.99], [-3.14, 0.17, 7.58], [-3.14, 1.96, 7.37], [-1.57, 2.53, 8.13], [-1.57, 4.42, 8.24], [-1.57, 1.89, 9.97], [-1.57, 0.01, 10.06], [-3.14, 4.5, 10.88], [-3.14, 2.53, 10.9], [-3.14, 0.0, 12.74], [-3.14, 1.96, 12.77], [-1.57, 2.54, 13.64], [-1.57, 4.43, 13.68], [-1.57, 1.89, 15.4], [-1.57, 0.0, 15.44], [-3.14, 4.51, 16.31], [-3.14, 2.55, 16.34], [-3.14, 0.0, 18.17], [-3.14, 1.96, 18.2], [-1.57, 2.54, 19.07], [-1.57, 4.43, 19.11], [-1.57, 1.89, 20.84], [-1.57, 0.0, 20.88], [-3.14, 4.51, 21.75], [-3.14, 2.55, 21.78], [-3.12, 5.09, 23.61], [-3.12, 1.96, 23.66], [-1.57, 2.55, 24.55], [-1.59, 4.45, 24.6], [-1.51, 1.87, 26.36], [-1.53, -0.02, 26.44], [-3.12, 4.46, 27.33], [-2.99, 2.51, 27.37], [-0.0, 0.17, 7.58], [-9.42, 1.96, 7.37], [-7.85, 2.53, 8.13], [-7.85, 4.42, 8.24], [-7.85, 1.89, 9.97], [-7.85, 0.01, 10.06], [-0.0, 4.5, 10.88], [-0.0, 2.53, 10.9], [0.0, 0.0, 12.74], [0.0, 1.96, 12.77], [-7.85, 2.54, 13.64], [-7.85, 4.43, 13.68], [-7.85, 1.89, 15.4], [-7.85, 0.0, 15.44], [0.0, 4.51, 16.31], [0.0, 2.55, 16.34], [0.0, 0.0, 18.17], [0.0, 1.96, 18.2], [-7.85, 2.54, 19.07], [-7.85, 4.43, 19.11], [-7.85, 1.89, 20.84], [-7.85, 0.0, 20.88], [0.0, 4.51, 21.75], [0.0, 2.55, 21.78], [-0.04, 0.0, 23.6], [-0.03, 1.96, 23.62], [-7.87, 2.56, 24.42], [-7.87, 4.43, 24.44], [-7.89, 1.87, 26.15], [-7.95, 0.0, 26.21], [-9.39, 4.48, 27.13], [-9.34, 2.64, 27.17], [-6.14, 1.95, 43.06], [-4.92, 4.49, 43.06], [-7.32, 4.48, 42.41], [-3.74, 1.93, 42.41], [-2.99, 4.48, 41.39], [-8.07, 1.94, 41.4], [-5.53, 3.21, 40.69], [-5.53, 0.67, 40.69], [-0.82, 3.21, 41.06], [-0.82, 0.66, 41.05], [-8.17, 4.48, 40.02], [-2.9, 1.94, 40.02], [-3.93, 4.48, 39.1], [-7.14, 1.94, 39.11], [-1.46, 4.48, 38.7], [-0.18, 1.94, 38.7], [-4.82, 1.94, 38.09], [-6.25, 4.49, 38.09], [-2.4, 1.95, 37.57], [-8.67, 4.48, 37.57], [-7.64, 1.94, 36.71], [-3.43, 4.49, 36.7], [-0.82, 0.67, 35.98], [-0.82, 3.21, 35.98], [-5.54, 0.67, 35.98], [-5.54, 3.21, 35.98], [-3.43, 1.95, 35.25], [-7.64, 4.48, 35.25], [-8.67, 1.93, 34.4], [-2.39, 4.49, 34.35], [-6.23, 1.95, 33.86], [-4.8, 4.48, 33.84], [-0.16, 4.49, 33.28], [-1.47, 1.95, 33.27], [-7.11, 4.42, 32.86], [-3.93, 1.96, 32.82], [-2.96, 4.49, 31.84], [-8.16, 1.94, 31.97], [-5.53, 3.22, 31.21], [-5.57, 0.67, 31.29], [-0.83, 3.21, 30.94], [-0.82, 0.67, 30.93], [-8.11, 4.49, 30.62], [-2.96, 1.91, 30.5], [-3.73, 4.54, 29.14], [-7.42, 2.0, 29.57], [-4.91, 1.81, 28.97], [-6.24, 4.51, 28.86]], "largest_force_eV_per_A": 0.057}, "run_times": ["structure search with the learned potential PET-MAD and D3 (144 atoms): 433 s on 16 vCPUs (AMD EPYC).", "r²SCAN+rVV10 potentials and edges of a bulk crystal in our DFT code (8 atoms): 5 s on 16 vCPUs (AMD EPYC).", "HSE06 band edges of a bulk crystal in our DFT code (8 atoms): 7 s on 16 vCPUs (AMD EPYC).", "r²SCAN+rVV10 relaxation of a slab in our DFT code, 3 runs (48 to 144 atoms): 57 to 351 s each on 16 vCPUs (AMD EPYC).", "r²SCAN+rVV10 single point of a slab in our DFT code, 3 runs (48 to 144 atoms): 37 to 222 s each on 16 vCPUs (AMD EPYC)."]}